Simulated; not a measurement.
{"property": "how strain changes a point defect's energies", "host": "α-Al2O3", "formula": "Al2O3", "defect": "Ca on a site of Al paired with Y on a site of Al", "symbol": "Ca_Al–Y_Al", "method": "Plane-wave PAW DFT, in a supercell of 190 sites with one k-point away from Γ, Gaussian smearing of 0.01 eV and no symmetry, at 0 K and without vibrations, dispersion or spin–orbit coupling. Each charge starts from its own lowest site, structure and spin, which a search of many sites, rebonded shapes and random moves had found in r²SCAN and HSE06, without strain and with an older build. HSE06 relaxed the atoms to 0.005 eV/Å without strain, and to 0.01 at each strain of the series. DD-r²SCAN and r²SCAN each moved the atoms again, without strain. Each method has its own lattice and elastic constants, and its cutoff's middle is 510 eV in HSE06, 570 eV in DD-r²SCAN and 570 eV in r²SCAN. DD-r²SCAN is a dielectric-dependent global hybrid on r²SCAN, whose 32.2% of exact exchange is the inverse of r²SCAN's optical permittivity. G₀W₀ gives only the slope of the host's gap, on r²SCAN's orbitals and lattice and among 4×4×4 k-points. Each relaxed cell was searched for lower electronic states, with an open shell's net spin held. A strained one starts from the unstrained structure and magnetic order, so another form may come lower under strain. Dipoles come from the stress less the perfect supercell's, averaged over the defect's own symmetry. Charged formation energies have Kumagai and Oba's correction, with r²SCAN's static permittivity and its slope in the strain. Their dipoles take the band edge's own slope, in place of the program's estimated offset.", "known_error": "Against measurements, and as a share of their mean size, HSE06 missed the volumes of 12 dopants in Si, Ge, GaAs and diamond by 20% on average, the pressure shifts of 16 levels in Si, Ge, GaAs and InP by 19%, and the traceless dipoles of 6 defects in Si and diamond by 26%, with every clear sign right. Most of those levels' shifts are largely the band's own. No other host was checked, and so no oxide or nitride.", "definitions": "Strain and stress are positive in tension. The conventional cell's a lies along x and its b in the plane of x and y, and tensors are listed as xx, yy, zz, yz, xz and xy. The elastic dipole is minus the formation energy's slope in the strain, with the atoms' chemical potentials fixed. The relaxation volume is that energy's slope in the pressure, where 1 Å³ is 6.24 meV/GPa. It's the crystal's change of volume at a fixed number of sites. An atom's listed neighbours are only its nearest, and may leave out bonds that are over about a tenth longer. A charged defect's values depend on where its electrons go, and have the Fermi level tied to the valence band's top unless they name the conduction band. Where a strain splits either edge, dipoles and slopes take its mean, while the series takes the highest valence state and the lowest conduction one. Under biaxial strain the crystal is a film on the named plane with a free face, and under uniaxial stress a bar along the named direction with free sides, both by linear elasticity. Slopes are for the printed orientation under each equivalent plane or direction. The series takes at each sign the one that lowers the energy most, as if the defect could turn. Each charge is oriented and turned by itself, so the difference of two charges' printed slopes needn't be a level's. The values hold only for the printed form and its copies under the host's symmetry. Any form on an unlike site or along an unlike bond wasn't strained, though it can lie close in energy and have slopes of the other sign.", "notes": ["By the search it can also take the charge +1 and +2, at which it wasn't strained.", "All the methods share a supercell and k-point that needn't have the host's symmetry. Where an unpaired electron has nearly equal orbitals to choose from, that can pick one or turn the dipole."], "host_crystal": {"space_group": "R-3c", "a_b_c_Å": {"HSE06": [4.753, 4.753, 12.98], "DD-r²SCAN": [4.719, 4.719, 12.89], "r²SCAN": [4.759, 4.759, 12.996]}, "volume_per_atom_Å3": {"HSE06": 8.46, "DD-r²SCAN": 8.29, "r²SCAN": 8.5}, "bulk_modulus_GPa": {"HSE06": 258, "DD-r²SCAN": 277, "r²SCAN": 255}, "elastic_constants_in_HSE06_GPa": {"C11": 500, "C12": 166, "C13": 121, "C14": 21, "C24": -21, "C33": 503, "C44": 150, "C56": 21, "C66": 167}, "band_gap_eV": {"HSE06": 8.17, "DD-r²SCAN": 10.51, "r²SCAN": 7.15}, "gap_under_pressure_meV_per_GPa": {"HSE06": 51.3, "DD-r²SCAN": 50.2, "r²SCAN": 49.6, "G₀W₀": 56.8}, "dipole_to_add_per_unit_charge_for_the_conduction_band_in_HSE06_eV": [17.6, 17.6, 5.3, 0.0, 0.0, 0.0]}, "states": [{"charge": 0, "net_spin_μB": 1, "structure_in_HSE06": {"point_group_within_0.04_Å": "1", "in_words": "One Y has 3 O at 2.07 to 2.10 Å, 3 O at 2.27 to 2.34 Å and 4 Al at 2.86 to 2.99 Å, and lies 0.37 Å from a site of Al, which in the perfect crystal has 6 neighbours at a mean 1.91 Å. One Ca has 3 O at 2.04 to 2.08 Å, 3 O at 2.23 to 2.47 Å and 1 Al at 2.95 Å, and lies 0.42 Å from a site of Al, which in the perfect crystal has 6 neighbours at a mean 1.91 Å. The host's other largest moves are O by 0.51 Å, O by 0.37 Å, O by 0.37 Å and O by 0.35 Å. The largest moments, in μB, are 0.57 on O and 0.25 on O.", "nearest_atoms_Å": ["Y -1.17 0.65 -1.11", "Ca 1.17 -0.65 1.11", "O 3.15 -0.79 1.58", "O 0.21 1.14 1.50", "O -0.39 2.50 -0.61", "O -3.17 0.63 -0.60", "O 0.05 -2.33 1.61", "O -0.09 -1.10 -0.67", "O 0.28 0.66 -2.87", "O -2.02 -0.58 -2.84", "O -1.96 2.04 -2.82", "O 1.83 0.68 -0.72", "O 1.97 -2.01 -0.79", "Al 1.21 -0.68 -2.01", "Al -3.66 -0.67 -1.98", "Al 3.63 -2.03 0.28", "Al -1.24 0.71 -4.07", "Al -1.24 3.52 -1.97"]}, "Bader_charges_and_volumes_in_HSE06": "Y +2.21 e and 10.9 Å³; Ca +1.53 e and 9.7 Å³; the perfect host's Al +2.59 e and 3.1 Å³; the perfect host's O -1.72 e and 12.0 Å³", "elastic_dipole_eV": {"HSE06": [43.5, 47.4, 27.4, 0.8, 0.2, 2.4], "DD-r²SCAN": [47.8, 51.2, 28.1, 0.9, 0.9, 2.1], "r²SCAN": [43.8, 46.9, 25.9, 0.3, -0.4, 2.1]}, "relaxation_volume_Å3": {"HSE06": 24.2, "DD-r²SCAN": 24.3, "r²SCAN": 24.1}, "slopes_of_the_formation_energy": {"meV_per_%_of_biaxial_strain": {"(0 0 1)": {"HSE06": -776, "DD-r²SCAN": -855, "r²SCAN": -786}}, "meV_per_%_of_strain_under_uniaxial_stress": {"[1 0 0]": {"HSE06": -245, "DD-r²SCAN": -278, "r²SCAN": -257}, "[0 1 0]": {"HSE06": -259, "DD-r²SCAN": -291, "r²SCAN": -263}, "[1 1 0]": {"HSE06": -312, "DD-r²SCAN": -336, "r²SCAN": -311}}}}, {"charge": -1, "net_spin_μB": 0, "structure_in_HSE06": {"point_group_within_0.1_Å": "1", "in_words": "One Y has 3 O at 2.03 to 2.07 Å, 3 O at 2.27 to 2.30 Å and 2 Al at 2.89 to 2.92 Å, and lies 0.32 Å from a site of Al, which in the perfect crystal has 6 neighbours at a mean 1.91 Å. One Ca has 6 O at 2.06 to 2.33 Å and 4 Al at 2.87 to 2.96 Å, and lies 0.28 Å from a site of Al, which in the perfect crystal has 6 neighbours at a mean 1.91 Å. The host's other largest moves are O by 0.40 Å, O by 0.35 Å, O by 0.35 Å and O by 0.34 Å.", "nearest_atoms_Å": ["Y -1.18 0.70 -1.06", "Ca 1.18 -0.70 1.06", "O -0.22 -1.04 -0.62", "O 3.15 -0.79 1.66", "O -0.35 2.51 -0.51", "O -3.17 0.61 -0.50", "O 0.06 -2.32 1.70", "O 0.26 1.11 1.60", "O 0.30 0.66 -2.78", "O -2.03 -0.58 -2.78", "O 1.86 0.70 -0.64", "O -1.94 2.06 -2.76", "O 2.05 -2.00 -0.66", "Al 3.59 -2.04 0.28", "Al 1.22 -0.73 -1.83", "Al -1.24 -2.16 0.32", "Al -1.22 0.71 -3.99", "Al 1.22 2.16 0.32"]}, "Bader_charges_and_volumes_in_HSE06": "Y +2.20 e and 10.8 Å³; Ca +1.53 e and 9.6 Å³", "elastic_dipole_eV": {"HSE06": [48.9, 51.3, 21.9, 0.4, -1.1, 0.6], "DD-r²SCAN": [52.3, 54.9, 22.4, 0.4, -1.2, 0.7], "r²SCAN": [48.9, 51.2, 20.5, 0.4, -1.1, 0.7]}, "relaxation_volume_Å3": {"HSE06": 24.9, "DD-r²SCAN": 24.6, "r²SCAN": 24.8}, "relaxation_volume_with_the_Fermi_level_at_the_conduction_band_Å3": {"HSE06": 16.7, "DD-r²SCAN": 16.6, "r²SCAN": 16.9}, "slopes_of_the_formation_energy": {"meV_per_%_of_biaxial_strain": {"(0 0 1)": {"HSE06": -896, "DD-r²SCAN": -964, "r²SCAN": -904}}, "meV_per_%_of_strain_under_uniaxial_stress": {"[1 0 0]": {"HSE06": -298, "DD-r²SCAN": -323, "r²SCAN": -303}, "[0 1 0]": {"HSE06": -313, "DD-r²SCAN": -339, "r²SCAN": -317}, "[1 1 0]": {"HSE06": -331, "DD-r²SCAN": -359, "r²SCAN": -336}}}}], "levels": [{"transition": "(0/-1)", "above_the_valence_band_eV": {"HSE06": 1.19, "DD-r²SCAN": 2.19, "r²SCAN": 0.63}, "growth_of_its_distance_from_the_valence_band_meV_per_GPa": {"HSE06": 4, "DD-r²SCAN": 2, "r²SCAN": 4}, "growth_of_its_distance_from_the_conduction_band_meV_per_GPa": {"HSE06": 47, "DD-r²SCAN": 48, "r²SCAN": 45}}], "agreement_of_the_methods": "Each of the defect's volumes and slopes has 3 methods. Of the 13 that aren't close to zero, they agree on every sign, and their range is a median 8% of the largest size.", "series_in_HSE06": {"hydrostatic_pressure": {"volume_change_%": [-1.5, 0.0, 1.5], "pressure_GPa": [3.99, 0.0, -3.74], "band_gap_eV": [8.369, 8.17, 7.973], "charge_0": {"change_in_formation_energy_meV": [588, 0, -581], "mean_distance_from_Y_to_its_5_nearest_O_Å": [2.153, 2.159, 2.166], "mean_distance_from_Ca_to_its_4_nearest_O_Å": [2.091, 2.1, 2.11]}, "charge_-1": {"change_in_formation_energy_meV": [606, 0, -596], "mean_distance_from_Y_to_its_4_nearest_O_Å": [2.103, 2.11, 2.118], "mean_distance_from_Ca_to_its_5_nearest_O_Å": [2.139, 2.148, 2.158]}, "(0/-1)_above_the_valence_band_eV": [1.21, 1.192, 1.177]}, "biaxial_strain_on_(0 0 1)": {"strain_%": [-2.0, -1.0, 0.0, 1.0, 2.0], "stress_GPa": [-13.01, -6.29, 0.0, 5.88, 11.37], "volume_change_per_unit_strain": 1.52, "band_gap_eV": [8.594, 8.408, 8.17, 7.843, 7.519], "rise_of_the_valence_top_beyond_its_mean_slope_meV": [222, 88, 0, -2, -6], "charge_0": {"change_in_formation_energy_meV": [1574, 781, 0, -772, -1540], "mean_distance_from_Y_to_its_5_nearest_O_Å": [2.134, 2.147, 2.159, 2.172, 2.184], "mean_distance_from_Ca_to_its_4_nearest_O_Å": [2.072, 2.086, 2.1, 2.115, 2.13]}, "charge_-1": {"change_in_formation_energy_meV": [1603, 817, 0, -884, -1747], "mean_distance_from_Y_to_its_4_nearest_O_Å": [2.087, 2.099, 2.11, 2.123, 2.135], "mean_distance_from_Ca_to_its_5_nearest_O_Å": [2.119, 2.133, 2.148, 2.164, 2.179]}, "(0/-1)_above_the_valence_band_eV": [1.221, 1.227, 1.192, 1.079, 0.985]}, "uniaxial_stress_along_[1 0 0]_unless_another_is_named": {"strain_%": [-1.0, 0.0, 1.0], "stress_GPa": [-4.3, 0.0, 4.23], "volume_change_per_unit_strain": 0.53, "band_gap_eV": [8.242, 8.17, 8.053], "rise_of_the_valence_top_beyond_its_mean_slope_meV": [40, 0, 0], "charge_0": {"direction": ["[1 0 0]", null, "[1 1 0]"], "change_in_formation_energy_meV": [240, 0, -313], "mean_distance_from_Y_to_its_5_nearest_O_Å": [2.156, 2.159, 2.166], "mean_distance_from_Ca_to_its_4_nearest_O_Å": [2.095, 2.1, 2.105]}, "charge_-1": {"direction": ["[1 0 0]", null, "[1 1 0]"], "change_in_formation_energy_meV": [254, 0, -331], "mean_distance_from_Y_to_its_4_nearest_O_Å": [2.104, 2.11, 2.115], "mean_distance_from_Ca_to_its_5_nearest_O_Å": [2.143, 2.148, 2.155]}, "(0/-1)_above_the_valence_band_eV": [1.206, 1.192, 1.174]}}, "run_times": ["HSE06 relaxation and search for lower states of the perfect supercell, in the DFT code (190 atoms): 35 s on one H200.", "HSE06 relaxation and search for lower states, in the DFT code, 2 runs (190 atoms): 31 to 43 s each on one H100.", "HSE06 relaxations and searches for lower states under strain of the perfect supercell, in the DFT code (190 atoms): 43 s on one H100.", "HSE06 relaxations and searches for lower states under strain of the perfect supercell, in the DFT code, 3 runs (190 atoms): 38 to 74 s each on one H200.", "HSE06 relaxations and searches for lower states under strain, in the DFT code, 2 runs (190 atoms): 151 to 207 s each on one H100.", "DD-r²SCAN relaxation and search for lower states of the perfect supercell, in the DFT code (190 atoms): 36 s on one H200.", "DD-r²SCAN relaxation and search for lower states, in the DFT code, 2 runs (190 atoms): 39 to 51 s each on one H100.", "r²SCAN relaxation and search for lower states of the perfect supercell, in the DFT code (190 atoms): 118 s on 8 vCPUs (AMD EPYC).", "r²SCAN relaxation and search for lower states, in the DFT code, 2 runs (190 atoms): 212 to 521 s each on 8 vCPUs (AMD EPYC 9755)."]}